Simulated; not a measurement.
{"reaction": "Ru(tmm)(CO)2 + B(OH)(OSiH3)2 → RuH(OB(OSiH3)2)(tmm)(CO)2", "site": "B(OH)(OSiH3)2 stands for boron's hydroxyl. The surface is silica.", "fragment": "Ru(tmm)(CO)2 is a fragment of the precursor Ru(tmm)(CO)3, and the cost of making it is left out.", "what": "Oxidative addition.", "abbreviations": {"tmm": "trimethylenemethane, C4H6"}, "about": "In area-selective deposition, unwanted growth often starts at a few sites or flaws of the surface that should stay bare. This is one first reaction at such a site, of a precursor, a fragment of one, an inhibitor, a co-reactant or a by-product. The second reactant is a small molecule that stands for one site of a surface, and its other groups only cap the bonds that would go on into the solid. It's free in the gas, so it lacks the solid's stiffness, crowding and neighbouring sites, and a cap that bends round and binds can set a value or a trend. Each molecule is taken as a monomer, though some dimerise, as many of Al's do. The entropies and rates are those of two free molecules, so they don't give a chance of sticking to a surface. The reaction was listed by rule, so the same pair may react faster in another way, and its molecules may never have been made. A complex may be held by a cap, and needn't be the lowest. Formulas show which atoms were joined at the start, and no multiple bonds.", "method": {"program": "PySCF 2.15.1, in Gaussian basis sets with density fitting. Elements beyond Kr have scalar-relativistic core potentials, and lighter ones no relativity.", "search": "The learned potential OrbMol-v2 searched each molecule's shapes, conformers and spins. It sought the path from random guesses with the bonds half made, and by drawing the free molecules together, and followed each saddle down on both sides. Isomers of one complex are taken to interconvert freely.", "structures": "The lowest few forms of each molecule and the lowest path's saddles were relaxed in ωB97X-D3(BJ), in def2-TZVP with def2-SVP on C and H. So were that path's intermediates, and the reactants' complex and the deepest one where the potential binds them by over 34 kJ/mol, in one whole spin. That functional also gave the harmonic vibrations (by finite differences), the dipoles, the Mayer bond orders and the Hirshfeld charges, whose free atoms are spherical, spin-restricted Hartree–Fock ones."}, "no_result": "No minimum was found in which RuH(OB(OSiH3)2)(tmm)(CO)2 stays as it's written. In ωB97X-D3(BJ) the lowest of its 3 starts relaxed to a form in which a new C–H bond has formed and a ligand has left the Ru. So no path was sought.", "run_times": ["search over shapes, conformers and spins, with the learned potential OrbMol-v2, 2 runs (13 to 15 atoms): 47 to 71 s each on 4 vCPUs (AMD EPYC).", "ωB97X-D3(BJ) relaxations and vibrations, and single points in four functionals, in PySCF, 2 runs (13 to 15 atoms): 347 to 1,134 s each on 8 vCPUs (AMD EPYC).", "search over shapes, conformers and spins, with the learned potential OrbMol-v2 (28 atoms): 307 s on 16 vCPUs (AMD EPYC).", "ωB97X-D3(BJ) relaxations and vibrations, and single points in four functionals, in PySCF (28 atoms): 1,819 s on 32 vCPUs (AMD EPYC)."]}